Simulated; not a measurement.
{"material": "P-3m1 SrMg₂N₂(0001) on Fm-3m LaN(100)", "family": "junctions of semiconductors and insulators", "design": {"substrate": "LaN", "film": "SrMg2N2", "fit": 1}, "method": "One abrupt interface between two stoichiometric slabs in vacuum, at 0 K, with the film strained to the substrate. Indices are on the axes of each space group's standard setting. Each crystal was relaxed beforehand in r²SCAN+rVV10 in VASP. The learned potential PET-MAD ranked its faces and endings, and with D3 chose the arrangement, and but for magnetic metals and some other magnets set the film's thinning and inner displacements and each slab's far face, which DFT holds as they are. r²SCAN+rVV10 in our DFT code (PAW, 480 eV, dipole correction) relaxed up to 6 Å on each side of the interface, and the same atoms of each slab alone, for up to three pairs of endings. The values are those of the pair with the highest work of separation less the cost of its two cuts, which is the potential's less what the bare slabs gain in DFT. Band edges are those of the unstrained bulk crystals in HSE06, plus any spin–orbit shift from r²SCAN in VASP, lined up by the atoms' potentials in each slab's middle, and followed to the interface along any field there.", "check_against_measurements": {"summary": "The valence offsets were compared with published measurements on 103 pairs, whatever face was measured, and the conduction offsets on 40, many of them derived from measured gaps. They were 0.91 and 0.93 eV off (root mean square). Half of the valence offsets were within 0.38 eV, but 19 missed by over 1 eV, and the worst by 3.9 eV. Sorted afterwards, those with a face that is said to be made neutral by a partly filled plane, or with a warning of a field, did no better than predicting no change, and those with a gap of over 6 eV were about 1.2 eV off. The work and the dipole are unchecked. About a fifth of the library was added after this comparison: most of its magnets, ordered alloys and semimetals, every crystal of over 24 atoms, and those with Pr, Nd or a noble gas.", "properties": {"valence offset": {"bar": "missed, with a mean error in a change of 0.92 eV, against a bar of 0.35 and 1.76 for predicting no change", "least_change_taken_as_resolved": "0.95 eV"}, "conduction offset": {"bar": "missed, with a mean error in a change of 0.70 eV, against a bar of 0.35 and 1.42 for predicting no change", "least_change_taken_as_resolved": "0.95 eV"}}}, "known_limit": "Our DFT code often warns that a k-mesh, which is shifted off Γ, lacks the crystal's symmetry. For 107 bulk crystals with that warning, the HSE06 gaps were within 0.1 eV of VASP's. Its effect on the slabs is untested.", "warnings": ["Nothing tests how far the two crystals would react in time, or whether this interface could be grown. Other faces, endings or oxygen contents can give very different values."], "caution": "Some of these results are doubtful; see the notes after them.", "substrate": {"formula": "LaN", "space_group": "Fm-3m", "lattice_lengths_A": [5.29, 5.29, 5.29], "face": "(100)", "cells_in_the_ending": 1, "outer_planes_before_relaxing": "LaN, LaN at 2.6 Å", "on_the_relaxed_bare_face": "each element's outermost atom lies at a depth of 0.0 Å for La and 0.2 Å for N", "hse06_gap_eV": 0.64, "r2scan_rvv10_gap_without_spin_orbit_coupling_eV": 0.13, "spin_orbit_coupling_included": true, "bare_ionisation_energy_eV": 3.42, "bare_electron_affinity_eV": 2.78}, "film": {"formula": "SrMg2N2", "space_group": "P-3m1", "lattice_lengths_A": [3.603, 3.603, 6.334], "face": "(0001)", "cells_in_the_ending": 1, "outer_planes_before_relaxing": "Mg, N at 0.6 Å, Sr at 2.3 Å", "on_the_relaxed_bare_face": "each element's outermost atom lies at a depth of 0.0 Å for Mg, 0.6 Å for N and 2.3 Å for Sr", "note": "The lattice lengths are the unstrained crystal's, and the bare levels the strained film's.", "hse06_gap_eV": 2.95, "r2scan_rvv10_gap_without_spin_orbit_coupling_eV": 2.42, "spin_orbit_coupling_included": true, "bare_ionisation_energy_eV": 4.1, "bare_electron_affinity_eV": 1.16}, "fit": "6 cells of SrMg₂N₂(0001) on 5 of LaN(100), with [11-20] along [011], in 70.0 Å² and 180 atoms; the film is strained by +3.8% and −0.1% in the plane and −0.9% along its normal", "values": {"valence_offset_eV": -0.62, "conduction_offset_eV": 1.69, "work_of_separation_J_per_m2": 0.99, "shortest_distance_across_A": 2.09, "interface_dipole_eV": 0.06, "alignment": "straddling (type I), with the lower conduction edge in LaN and the higher valence edge in LaN"}, "standard_errors": {}, "definitions": {"valence_offset_eV": "The film's valence edge less the substrate's.", "conduction_offset_eV": "The film's conduction edge less the substrate's.", "work_of_separation_J_per_m2": "The energy to part the interface into two relaxed slabs, with the film still strained.", "shortest_distance_across_A": "The shortest distance between an atom of the substrate and one of the film.", "interface_dipole_eV": "How far joining raises the film's levels against the substrate's, from where a common vacuum level puts them."}, "search": ["the learned potential PET-MAD, with D3's dispersion, relaxed 32 placings, and has a work of separation of 1.21 J/m² for this one", "LaN ends, before relaxing and in one cell of its face, in LaN, LaN at 2.6 Å", "SrMg₂N₂ ends, before relaxing and in one cell of its face, in Mg, N at 0.6 Å, Sr at 2.3 Å"], "other_endings": [], "bonding": "shortest distance across 2.09 Å (Mg–N, the film's atom first); contacts within 1.17 times their covalent radii and 0.7 Å of both atoms' shortest: Mg–N 7.1 per nm² at 2.09–2.27 Å, N–La 7.1 per nm² at 2.62–3.15 Å, Mg–La 1.4 per nm² at 3.02 Å", "structure": {"cell_A": [[3.741, 0.0, 0.0], [0.0, 18.703, 0.0], [0.0, 0.0, 53.76]], "symbols": "La N La N La N La N La N La N La N La N La N La N La N La N La N La N La N La N La N La N La N La N La N La N La N La N La N La N La N La N La N La N La N La N La N La N La N La N La N La N La N La N La N La N La N La N La N Mg N Sr N Mg Mg N Sr N Mg Mg N Sr N Mg Mg N Sr N Mg Mg N Sr N Mg Mg N Sr N Mg Mg N Sr N Mg Mg N Sr N Mg Mg N Sr N Mg Mg N Sr N Mg Mg N Sr N Mg Mg N Sr N Mg Mg N Sr N Mg Mg N Sr N Mg Mg N Sr N Mg Mg N Sr N Mg Mg N Sr N Mg Mg N Sr N Mg", "substrate_atoms": 90, "positions_from_the_learned_potential_A": [[0.0, 0.0, 6.69], [1.86, 1.86, 6.78], [1.87, 1.87, 9.21], [3.74, 0.0, 9.13], [0.0, 0.0, 11.81], [1.87, 1.87, 11.81], [1.87, 1.87, 14.45], [0.0, 0.0, 14.45], [0.0, 0.0, 17.1], [1.87, 1.87, 17.1], [1.87, 1.87, 19.74], [0.0, -0.0, 19.74], [0.0, 0.0, 22.39], [1.87, 1.87, 22.39], [1.87, 1.91, 24.95], [3.71, 18.7, 24.93], [3.63, 0.07, 27.46], [1.89, 2.02, 27.43], [0.0, 3.74, 6.69], [1.86, 5.6, 6.78], [1.87, 5.61, 9.21], [3.74, 3.74, 9.13], [0.0, 3.74, 11.81], [1.87, 5.61, 11.81], [1.87, 5.61, 14.45], [-0.0, 3.74, 14.45], [-0.0, 3.74, 17.1], [1.87, 5.61, 17.1], [1.87, 5.61, 19.74], [0.0, 3.74, 19.74], [-0.0, 3.74, 22.39], [1.87, 5.61, 22.39], [1.88, 5.61, 24.92], [0.02, 3.75, 24.99], [0.09, 3.79, 27.56], [1.8, 5.61, 27.44], [0.0, 7.48, 6.69], [1.86, 9.34, 6.78], [1.87, 9.35, 9.21], [3.74, 7.48, 9.13], [0.0, 7.48, 11.81], [1.87, 9.35, 11.81], [1.87, 9.35, 14.45], [-0.0, 7.48, 14.45], [-0.0, 7.48, 17.1], [1.87, 9.35, 17.1], [1.87, 9.35, 19.74], [0.0, 7.48, 19.74], [-0.0, 7.48, 22.39], [1.87, 9.35, 22.39], [1.88, 9.37, 24.98], [3.73, 7.45, 24.92], [3.73, 7.41, 27.42], [1.87, 9.15, 27.44], [0.0, 11.22, 6.69], [1.86, 13.08, 6.78], [1.87, 13.09, 9.21], [3.74, 11.22, 9.13], [0.0, 11.22, 11.81], [1.87, 13.09, 11.81], [1.87, 13.09, 14.45], [-0.0, 11.22, 14.45], [-0.0, 11.22, 17.1], [1.87, 13.09, 17.1], [1.87, 13.09, 19.74], [0.0, 11.22, 19.74], [-0.0, 11.22, 22.39], [1.87, 13.09, 22.39], [1.9, 12.99, 25.04], [0.02, 11.21, 25.0], [0.09, 11.11, 27.87], [1.75, 13.13, 27.52], [0.0, 14.96, 6.69], [1.86, 16.82, 6.78], [1.87, 16.83, 9.21], [3.74, 14.97, 9.13], [0.0, 14.96, 11.81], [1.87, 16.83, 11.81], [1.87, 16.83, 14.45], [-0.0, 14.96, 14.45], [-0.0, 14.96, 17.1], [1.87, 16.83, 17.1], [1.87, 16.83, 19.74], [0.0, 14.96, 19.74], [-0.0, 14.96, 22.39], [1.87, 16.83, 22.39], [1.85, 16.85, 24.97], [3.74, 14.97, 25.09], [0.07, 14.92, 27.48], [1.73, 17.06, 27.58], [3.34, 0.8, 47.07], [1.47, 18.47, 46.5], [1.48, 1.83, 44.74], [3.34, 0.76, 42.97], [1.47, 18.44, 42.42], [3.34, 0.75, 40.79], [1.47, 18.43, 40.23], [1.47, 1.8, 38.47], [3.34, 0.76, 36.7], [1.47, 18.44, 36.14], [3.31, 0.78, 34.57], [1.46, 18.49, 34.01], [1.3, 1.75, 32.23], [3.41, 0.44, 30.08], [1.62, 17.83, 29.72], [1.47, 16.39, 47.07], [3.34, 15.35, 46.5], [3.35, 17.41, 44.74], [1.47, 16.35, 42.97], [3.34, 15.32, 42.42], [1.47, 16.34, 40.79], [3.34, 15.31, 40.23], [3.34, 17.39, 38.47], [1.47, 16.34, 36.7], [3.34, 15.32, 36.14], [1.47, 16.33, 34.54], [3.36, 15.31, 34.02], [3.37, 17.46, 32.37], [1.53, 16.27, 30.96], [3.4, 15.45, 30.42], [3.34, 13.27, 47.07], [1.47, 12.23, 46.5], [1.48, 14.3, 44.74], [3.34, 13.23, 42.97], [1.47, 12.2, 42.42], [3.34, 13.22, 40.79], [1.47, 12.2, 40.23], [1.47, 14.27, 38.47], [3.34, 13.22, 36.7], [1.47, 12.2, 36.14], [3.35, 13.12, 34.54], [1.47, 12.19, 34.0], [1.51, 14.2, 32.42], [3.55, 13.47, 30.45], [1.73, 12.91, 29.66], [1.47, 10.15, 47.07], [3.34, 9.12, 46.5], [3.35, 11.18, 44.74], [1.47, 10.11, 42.97], [3.34, 9.09, 42.42], [1.47, 10.1, 40.79], [3.34, 9.08, 40.23], [3.34, 11.15, 38.47], [1.47, 10.11, 36.7], [3.34, 9.09, 36.14], [1.49, 10.13, 34.41], [3.34, 9.01, 33.87], [3.51, 11.19, 31.7], [1.61, 10.8, 29.99], [2.06, 8.92, 29.5], [3.34, 7.04, 47.07], [1.47, 6.0, 46.5], [1.48, 8.06, 44.74], [3.34, 7.0, 42.97], [1.47, 5.97, 42.42], [3.34, 6.99, 40.79], [1.47, 5.96, 40.23], [1.47, 8.04, 38.47], [3.34, 6.99, 36.7], [1.47, 5.97, 36.14], [3.32, 6.93, 34.49], [1.46, 5.96, 33.93], [1.39, 7.89, 32.26], [3.27, 7.21, 30.15], [1.79, 5.77, 29.54], [1.47, 3.92, 47.07], [3.34, 2.88, 46.5], [3.35, 4.95, 44.74], [1.47, 3.88, 42.97], [3.34, 2.85, 42.42], [1.47, 3.87, 40.79], [3.34, 2.85, 40.23], [3.34, 4.92, 38.47], [1.47, 3.87, 36.7], [3.34, 2.85, 36.14], [1.48, 3.9, 34.46], [3.34, 2.82, 33.9], [3.44, 4.75, 31.9], [1.6, 3.85, 30.4], [2.14, 2.07, 29.49]], "relaxed_positions_A": [[0.0, 0.0, 6.69], [1.86, 1.86, 6.78], [1.87, 1.87, 9.21], [3.74, 0.0, 9.13], [0.0, 0.0, 11.81], [1.87, 1.87, 11.81], [1.87, 1.87, 14.45], [0.0, 0.0, 14.45], [0.0, 0.0, 17.1], [1.87, 1.87, 17.1], [1.87, 1.87, 19.74], [0.0, 0.0, 19.74], [0.0, 0.0, 22.39], [1.87, 1.87, 22.39], [1.87, 1.93, 25.02], [3.69, 18.64, 25.0], [3.64, 0.06, 27.55], [1.85, 2.01, 27.51], [0.0, 3.74, 6.69], [1.86, 5.6, 6.78], [1.87, 5.61, 9.21], [3.74, 3.74, 9.13], [0.0, 3.74, 11.81], [1.87, 5.61, 11.81], [1.87, 5.61, 14.45], [0.0, 3.74, 14.45], [0.0, 3.74, 17.1], [1.87, 5.61, 17.1], [1.87, 5.61, 19.74], [0.0, 3.74, 19.74], [0.0, 3.74, 22.39], [1.87, 5.61, 22.39], [1.89, 5.6, 24.99], [0.01, 3.72, 25.06], [0.1, 3.78, 27.72], [1.77, 5.63, 27.52], [0.0, 7.48, 6.69], [1.86, 9.34, 6.78], [1.87, 9.35, 9.21], [3.74, 7.48, 9.13], [0.0, 7.48, 11.81], [1.87, 9.35, 11.81], [1.87, 9.35, 14.45], [0.0, 7.48, 14.45], [0.0, 7.48, 17.1], [1.87, 9.35, 17.1], [1.87, 9.35, 19.74], [0.0, 7.48, 19.74], [0.0, 7.48, 22.39], [1.87, 9.35, 22.39], [1.89, 9.4, 25.05], [3.71, 7.44, 24.99], [3.73, 7.43, 27.5], [1.87, 9.16, 27.53], [0.0, 11.22, 6.69], [1.86, 13.08, 6.78], [1.87, 13.09, 9.21], [3.74, 11.22, 9.13], [0.0, 11.22, 11.81], [1.87, 13.09, 11.81], [1.87, 13.09, 14.45], [0.0, 11.22, 14.45], [0.0, 11.22, 17.1], [1.87, 13.09, 17.1], [1.87, 13.09, 19.74], [0.0, 11.22, 19.74], [0.0, 11.22, 22.39], [1.87, 13.09, 22.39], [1.88, 12.98, 25.12], [0.0, 11.21, 24.99], [0.04, 11.13, 28.07], [1.76, 13.12, 27.63], [0.0, 14.96, 6.69], [1.86, 16.82, 6.78], [1.87, 16.83, 9.21], [3.74, 14.97, 9.13], [0.0, 14.96, 11.81], [1.87, 16.83, 11.81], [1.87, 16.83, 14.45], [0.0, 14.96, 14.45], [0.0, 14.96, 17.1], [1.87, 16.83, 17.1], [1.87, 16.83, 19.74], [0.0, 14.96, 19.74], [0.0, 14.96, 22.39], [1.87, 16.83, 22.39], [1.86, 16.85, 25.03], [3.73, 14.95, 25.24], [0.06, 14.9, 27.58], [1.73, 17.09, 27.66], [3.36, 0.8, 47.19], [1.49, 18.47, 46.62], [1.5, 1.83, 44.86], [3.36, 0.76, 43.09], [1.49, 18.44, 42.54], [3.36, 0.75, 40.91], [1.49, 18.43, 40.35], [1.49, 1.8, 38.58], [3.36, 0.76, 36.82], [1.49, 18.44, 36.26], [3.33, 0.78, 34.68], [1.48, 18.49, 34.11], [1.34, 1.77, 32.34], [3.42, 0.47, 30.2], [1.65, 17.81, 29.82], [1.49, 16.39, 47.19], [3.36, 15.35, 46.62], [3.37, 17.42, 44.86], [1.49, 16.35, 43.09], [3.36, 15.32, 42.54], [1.49, 16.34, 40.91], [3.36, 15.32, 40.35], [3.36, 17.39, 38.58], [1.49, 16.34, 36.82], [3.36, 15.32, 36.26], [1.5, 16.34, 34.65], [3.38, 15.32, 34.12], [3.39, 17.47, 32.46], [1.56, 16.26, 31.06], [3.43, 15.43, 30.53], [3.36, 13.27, 47.19], [1.49, 12.23, 46.62], [1.5, 14.3, 44.86], [3.36, 13.23, 43.09], [1.49, 12.2, 42.54], [3.36, 13.22, 40.91], [1.49, 12.2, 40.35], [1.49, 14.27, 38.58], [3.36, 13.23, 36.82], [1.49, 12.2, 36.26], [3.37, 13.12, 34.65], [1.5, 12.19, 34.11], [1.53, 14.2, 32.55], [3.57, 13.44, 30.58], [1.74, 12.91, 29.79], [1.49, 10.16, 47.19], [3.36, 9.12, 46.62], [3.37, 11.18, 44.86], [1.49, 10.11, 43.09], [3.36, 9.09, 42.54], [1.49, 10.1, 40.91], [3.36, 9.08, 40.35], [3.36, 11.15, 38.58], [1.49, 10.11, 36.82], [3.36, 9.09, 36.26], [1.51, 10.13, 34.53], [3.36, 9.02, 33.98], [3.53, 11.17, 31.84], [1.67, 10.79, 30.1], [2.04, 8.89, 29.61], [3.36, 7.04, 47.19], [1.49, 6.0, 46.62], [1.5, 8.07, 44.86], [3.36, 7.0, 43.09], [1.49, 5.97, 42.54], [3.36, 6.99, 40.91], [1.49, 5.97, 40.35], [1.49, 8.04, 38.58], [3.36, 6.99, 36.82], [1.49, 5.97, 36.26], [3.34, 6.93, 34.6], [1.48, 5.97, 34.05], [1.41, 7.89, 32.38], [3.27, 7.2, 30.28], [1.79, 5.79, 29.64], [1.49, 3.92, 47.19], [3.36, 2.88, 46.62], [3.37, 4.95, 44.86], [1.49, 3.88, 43.09], [3.36, 2.85, 42.54], [1.49, 3.87, 40.91], [3.36, 2.85, 40.35], [3.36, 4.92, 38.58], [1.49, 3.88, 36.82], [3.36, 2.85, 36.26], [1.51, 3.91, 34.57], [3.36, 2.83, 34.0], [3.46, 4.74, 31.98], [1.63, 3.85, 30.47], [2.06, 2.03, 29.58]], "largest_force_eV_per_A": 0.041}, "notes_on_the_results": {"warnings": ["The joined cell has rearranged, moving an atom of Mg in SrMg₂N₂ by 1.6 Å, and another search could end elsewhere."]}, "run_times": ["structure search with the learned potential PET-MAD and D3 (180 atoms): 349 s on 16 vCPUs (Intel Xeon).", "r²SCAN+rVV10 potentials and edges of a bulk crystal in our DFT code, 2 runs (2 to 5 atoms): 3 to 6 s each on 16 vCPUs (AMD EPYC).", "HSE06 band edges of a bulk crystal in our DFT code, 2 runs (2 to 5 atoms): 4 to 9 s each on 16 vCPUs (AMD EPYC, Intel Xeon).", "r²SCAN+rVV10 relaxation of a slab in our DFT code, 3 runs (90 to 180 atoms): 197 to 918 s each on 16 vCPUs (Intel Xeon).", "r²SCAN+rVV10 single point of a slab in our DFT code, 3 runs (90 to 180 atoms): 59 to 728 s each on 16 vCPUs (Intel Xeon)."]}